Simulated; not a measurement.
{"property": "cleavage with guests", "host": "Cu", "host_structure": "fcc", "plane": "(1 0 0)", "guest": "He between sites", "coverage": "3.92 per nm², which is 1 in 4 of the plane's own cells", "series": ["The cleavage of fcc Cu on (1 0 0), with guests between sites, 1 in 4 cells", "The cleavage of fcc Cu on (1 0 0), with He between sites"], "definition": "The guests lie in an ordered sheet at the cut. The work of separation is the energy to part the crystal at a cut, per unit area, and so is the sum of the two new faces' energies. The rigid one moves the two sides apart with no atom relaxed, and the traction is its slope with the opening. The relaxed work's change for each guest is the guest's energy on the new face less that in the crystal, which is the segregation energy in Rice and Wang's theory of embrittlement. A negative one weakens the crystal. The number of guests is fixed, as in a fast fracture, and every cell is neutral. The relaxed work takes them from their lowest form in the crystal to their lowest on a face, and the rigid one parts the crystal as it has relaxed around them. The rigid values are those of one cut. The cut one layer further along, or one that leaves the guests on the other half, can be weaker. Other defects of the same atoms in the crystal, such as a guest on a host atom's site, with that atom pushed out, weren't searched, and may be lower. The z axis is the plane's normal, so a slab's upper face is (1 0 0).", "method": "r²SCAN in VASP 6.6.1 (a patched build), on 32 sites that are 14.3 Å thick, in a cell of 5.05 × 5.05 Å, with about 12.5 Å of vacuum once they're apart. The learned potential PET-MAD ranked the plane's cuts, of which r²SCAN's lowest was taken, and searched the clean faces for a reconstruction in this cell. It then relaxed the guest from a grid over the faces and from just under them, and from the crystal's empty spheres near the cut, in 134 relaxations. r²SCAN relaxed the lowest forms, and every value and structure here is DFT's. In the crystal the plane's lattice and the cell's lean were held, and its height relaxed on the coarser mesh, so the traction at no opening isn't quite zero. The guest was given no moment of its own in its relaxations. Proposed forms in which a layer peels off, or a whole dense plane of a clean face slides onto other sites, were left out, since in a metastable crystal they begin another phase. The slab's middle, with 8 of its atoms, was held as in the crystal. The rest was relaxed on 36 k-points, and the energy is on 121 k-points, with Methfessel–Paxton smearing of 0.3 eV and, where its faces differ, a dipole correction. A relaxation had that only if the slab has a gap and its two vacuum levels differ by over 1 eV. The closed cell has the same points in the plane, and its cut was opened by lengthening its third vector, with fewer points along that as it opens, which can move the curve's tail by up to 3% of the work. All values are from plane waves to 600 eV and the PAW datasets Cu_GW and He_GW. Stresses were corrected for the basis's Pulay stress. The clean cells were run without spin. PBEsol, RPBE and r²SCAN+rVV10 repeated the key energies, and the traction at r²SCAN's peak, as single points on its structures, strained to their own lattices, but for r²SCAN+rVV10, which is on r²SCAN's. The other functionals had the starting moments of r²SCAN's magnetic states, and tried no others. Bader's charges are from critic2. Neighbours are listed out to 3.08 Å, or to 1.22 times the nearest one's distance if that is more, and gaps are those on the k-mesh. There is no spin–orbit coupling, zero-point motion or temperature.", "known_errors": "Values of this sort haven't been checked against measurements. In a few tests, a finer k-mesh, a thicker slab or single points in a second code, our DFT code, moved a guest's change in the relaxed work by about 0.01 eV, or under 1% of its cell's work. A harder search of 9 random cases moved none by over 0.01 eV. Those forms are included, but a face, or a guest on a site, may have a lower one too. The changes in the rigid work and the traction depend far more on the guest's form, and on how it lies to the cut: with N in AlN, two equally low forms give the first as 0.0 and −1.0 eV. ", "doubts": ["Some of these results are doubtful; see the notes after them."], "change_in_the_relaxed_work_eV_per_guest": {"r2SCAN": -4.23, "PBEsol": -4.23, "RPBE": -4.08, "r2SCAN+rVV10": -4.29}, "agreement_on_that_change": "The methods agree on the sign. They span 0.21 eV, or 5% of their mean size.", "change_in_the_relaxed_work_percent": {"r2SCAN": -76.3, "PBEsol": -73.3, "RPBE": -97.3, "r2SCAN+rVV10": -66.1}, "change_in_the_rigid_work_eV_per_guest": {"r2SCAN": -2.35, "PBEsol": -2.38, "RPBE": -2.21, "r2SCAN+rVV10": -2.43}, "change_in_the_peak_traction_percent": {"r2SCAN": -45.7, "PBEsol": -43.3, "RPBE": -52.5, "r2SCAN+rVV10": -42.9}, "agreement_on_the_traction's_change": "The methods agree on the sign. They span 9.6 percentage points, or 21% of their mean size.", "relaxed_work_of_separation_J_per_m2": {"with_guests": {"r2SCAN": 0.825, "PBEsol": 0.971, "RPBE": 0.068, "r2SCAN+rVV10": 1.38}, "clean": {"r2SCAN": 3.48, "PBEsol": 3.64, "RPBE": 2.49, "r2SCAN+rVV10": 4.07}}, "peak_traction_GPa": {"with_guests": {"r2SCAN": 12.8, "PBEsol": 14.1, "RPBE": 8.67, "r2SCAN+rVV10": 14.4}, "clean": {"r2SCAN": 23.5, "PBEsol": 24.9, "RPBE": 18.2, "r2SCAN+rVV10": 25.2}}, "cut": {"bonds_broken_in_the_cell": "16 Cu–Cu of 2.53 Å", "outermost_atoms": "4 Cu on both faces", "gap_between_its_atomic_planes_ang": 1.79}, "perfect_crystal_r2SCAN": {"space_group": "Fm-3m (225)", "conventional_cell_to_which_the_indices_refer": {"a_ang": 3.573}, "atoms": [{"element": "Cu", "neighbours_ang": "12 Cu at 2.527", "bader_charge_e": 0.0}]}, "guest_in_the_crystal_r2SCAN": {"distance_from_the_cut's_middle_ang": 0.01, "neighbours_ang": "1 Cu at 1.819, 1 Cu at 1.836, 1 Cu at 1.848, 1 Cu at 1.859, 1 Cu at 2.914, 2 Cu at 2.930, 2 Cu at 2.969, 2 Cu at 3.010, 1 Cu at 3.027", "bader_charge_e": -0.11, "expansion_along_the_normal_on_the_coarser_mesh_ang": 0.41, "that_on_the_finer_mesh_estimated_from_its_remaining_stress_ang": 0.39, "starts_on_the_coarser_mesh": [{"start": "one of the search's", "ended": "as the one given"}, {"start": "one of the search's", "energy_eV": 0.0}, {"start": "a shake of the best", "energy_eV": 0.0}], "structure": {"cell_ang": [[5.053, 0.0, 0.0], [0.0, 5.053, 0.0], [0.0, 0.0, 14.703]], "atoms_ang": ["Cu 1.250 1.134 1.212", "Cu 2.545 2.525 2.837", "Cu 3.786 3.779 4.680", "Cu 5.056 5.053 6.457", "Cu 6.320 6.321 8.246", "Cu 7.580 7.581 10.052", "Cu 8.857 8.896 11.798", "Cu 10.112 10.109 13.785", "Cu 1.249 3.911 1.199", "Cu 2.571 5.049 2.897", "Cu 3.786 6.323 4.679", "Cu 5.057 7.579 6.455", "Cu 6.320 8.840 8.247", "Cu 7.577 10.109 10.023", "Cu 8.857 11.323 11.802", "Cu 9.993 12.640 13.516", "Cu 3.788 1.267 0.920", "Cu 5.024 2.525 2.839", "Cu 6.314 3.782 4.653", "Cu 7.577 5.053 6.456", "Cu 8.846 6.320 8.245", "Cu 10.119 7.581 10.047", "Cu 11.375 8.870 11.863", "Cu 12.632 10.108 13.781", "Cu 3.787 3.787 0.919", "Cu 4.998 5.049 2.906", "Cu 6.314 6.320 4.651", "Cu 7.576 7.579 6.455", "Cu 8.846 8.841 8.245", "Cu 10.122 10.109 10.020", "Cu 11.375 11.349 11.864", "Cu 12.771 12.639 13.476", "He 11.425 12.615 -0.003"]}}, "guest_on_a_face_r2SCAN": {"face": "upper", "height_over_the_host's_outermost_atom_ang": 3.83, "neighbours_ang": "1 Cu at 4.086, 1 Cu at 4.146, 1 Cu at 4.355", "bader_charge_e": 0.0, "work_function_eV": {"upper_face": 4.54, "lower_face": 4.56}, "starts_on_the_coarser_mesh": [{"start": "one of the search's", "ended": "as the one given"}, {"start": "a shake of the best", "energy_eV": 0.0}], "structure": {"cell_ang": [[5.053, 0.0, 0.0], [0.0, 5.053, 0.0], [0.0, 0.0, 28.8]], "atoms_ang": ["Cu 1.263 1.262 6.250", "Cu 2.527 2.526 7.986", "Cu 3.790 3.790 9.787", "Cu 5.053 5.053 11.580", "Cu 6.317 6.317 13.367", "Cu 7.581 7.580 15.161", "Cu 8.843 8.844 16.962", "Cu 10.108 10.104 18.697", "Cu 1.264 3.789 6.250", "Cu 2.527 5.053 7.986", "Cu 3.789 6.317 9.787", "Cu 5.053 7.580 11.580", "Cu 6.317 8.844 13.367", "Cu 7.580 10.107 15.160", "Cu 8.843 11.370 16.961", "Cu 10.105 12.631 18.697", "Cu 3.790 1.264 6.250", "Cu 5.053 2.527 7.985", "Cu 6.317 3.790 9.787", "Cu 7.580 5.053 11.580", "Cu 8.844 6.317 13.367", "Cu 10.107 7.580 15.161", "Cu 11.371 8.844 16.962", "Cu 12.636 10.110 18.698", "Cu 3.790 3.791 6.250", "Cu 5.053 5.053 7.986", "Cu 6.316 6.316 9.787", "Cu 7.580 7.580 11.580", "Cu 8.844 8.844 13.367", "Cu 10.107 10.107 15.161", "Cu 11.370 11.370 16.963", "Cu 12.633 12.637 18.697", "He 1.360 0.817 22.527"]}}, "clean_slab_r2SCAN": {"work_function_eV": 4.56, "largest_move_from_the_crystal's_sites_ang": 0.03}, "rigid_opening_with_guests_r2SCAN": {"columns": ["opening_ang", "energy_J_per_m2", "traction_GPa"], "rows": ["0 | 0.0 | 0.3", "0.25 | 0.147 | 9.88", "0.45 | 0.377 | 12.5", "0.56 | 0.517 | 12.8", "0.65 | 0.633 | 12.6", "0.9 | 0.935 | 11.3", "1.4 | 1.401 | 7.4", "2.2 | 1.801 | 3.11", "apart | 2.039 | –"]}, "rigid_opening_clean_r2SCAN": {"columns": ["opening_ang", "energy_J_per_m2", "traction_GPa"], "rows": ["0 | 0.0 | 0.1", "0.25 | 0.249 | 17.7", "0.45 | 0.664 | 22.7", "0.58 | 0.967 | 23.5", "0.65 | 1.13 | 23.3", "0.9 | 1.684 | 20.7", "1.4 | 2.515 | 12.8", "2.2 | 3.167 | 4.8", "apart | 3.513 | –"]}, "notes_on_the_results": {"doubts": ["The guest has left the face and is nearly free. The forces there are under the relaxation's tolerance, so its height means little."]}, "run_times": ["r²SCAN relaxation of the crystal, in VASP (1 atoms): 227 s on 16 vCPUs (AMD EPYC).", "a search of cuts and their faces on the learned potential PET-MAD (8 atoms): 60 s on 16 vCPUs (AMD EPYC).", "r²SCAN relaxation of a slab, in VASP (8 atoms): 139 s on 16 vCPUs (AMD EPYC).", "r²SCAN relaxation of a slab, from a shake, in VASP (8 atoms): 301 s on 16 vCPUs (AMD EPYC).", "a search of faces in a wider cell on the learned potential PET-MAD (32 atoms): 388 s on 16 vCPUs (AMD EPYC).", "r²SCAN relaxation of a slab, in VASP, 2 runs (32 to 33 atoms): 656 to 767 s each on 32 vCPUs (AMD EPYC).", "r²SCAN relaxation of a slab, from a shake, in VASP, 2 runs (32 to 33 atoms): 1,098 to 2,096 s each on 32 vCPUs (AMD EPYC).", "a search of a guest's sites on the learned potential PET-MAD (32 atoms): 61 s on 16 vCPUs (AMD EPYC).", "r²SCAN single point of the closed cell, in VASP, 3 runs (32 to 33 atoms): 682 to 5,073 s each on 32 vCPUs (AMD EPYC).", "r²SCAN single point of a slab, in VASP, 4 runs (32 to 33 atoms): 613 to 3,133 s each on 32 vCPUs (AMD EPYC, Intel Xeon).", "r²SCAN single point of a partly opened cut, in VASP, 14 runs (32 to 33 atoms): 439 to 2,777 s each on 32 vCPUs (AMD EPYC, Intel Xeon).", "PBEsol relaxation of the crystal, in VASP (1 atoms): 38 s on 16 vCPUs (AMD EPYC).", "PBEsol single point of the closed cell, in VASP, 2 runs (32 to 33 atoms): 482 to 3,995 s each on 32 vCPUs (AMD EPYC, Intel Xeon).", "PBEsol single point of a slab, in VASP, 4 runs (32 to 33 atoms): 492 to 2,463 s each on 32 vCPUs (AMD EPYC).", "PBEsol single point of a partly opened cut, in VASP, 2 runs (32 to 33 atoms): 432 to 1,858 s each on 32 vCPUs (AMD EPYC).", "RPBE relaxation of the crystal, in VASP (1 atoms): 43 s on 16 vCPUs (AMD EPYC).", "RPBE single point of the closed cell, in VASP, 2 runs (32 to 33 atoms): 410 to 3,210 s each on 32 vCPUs (AMD EPYC).", "RPBE single point of a slab, in VASP, 4 runs (32 to 33 atoms): 596 to 2,568 s each on 32 vCPUs (AMD EPYC).", "RPBE single point of a partly opened cut, in VASP, 2 runs (32 to 33 atoms): 307 to 2,798 s each on 32 vCPUs (AMD EPYC, Intel Xeon).", "r²SCAN+rVV10 single point of the closed cell, in VASP, 2 runs (32 to 33 atoms): 829 to 4,913 s each on 32 vCPUs (AMD EPYC).", "r²SCAN+rVV10 single point of a slab, in VASP, 4 runs (32 to 33 atoms): 971 to 2,898 s each on 32 vCPUs (AMD EPYC, Intel Xeon).", "r²SCAN+rVV10 single point of a partly opened cut, in VASP, 2 runs (32 to 33 atoms): 972 to 2,368 s each on 32 vCPUs (AMD EPYC).", "a search of a guest's sites in the crystal on the learned potential PET-MAD (32 atoms): 101 s on 16 vCPUs (Intel Xeon).", "r²SCAN relaxation of the crystal with its guest, in VASP, 2 runs (33 atoms): 999 to 1,110 s each on 32 vCPUs (Intel Xeon).", "r²SCAN relaxation of the crystal with its guest, from a shake, in VASP (33 atoms): 1,624 s on 32 vCPUs (Intel Xeon)."]}